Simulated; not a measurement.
{"film": "amorphous In–Zn oxide (In:Zn = 1:5)", "defect": "an oxygen vacancy", "series": "Oxygen vacancies in amorphous In–Zn oxide (In:Zn = 1:5), from site to site", "method": "Plane-wave PAW DFT in our DFT code, at the one k-point (¼, ¼, ¼) and at the film's own fixed lattice. r²SCAN found the structures, with the middle of a smooth cutoff at 330 eV in the searches and then at 540 eV. HSE06, DD-PBE0 and HISS are single points at those structures, at 510 eV. DD-PBE0 has 1/ε∞ = 0.253 of exact exchange, by the film's calculated ε∞, and HISS is a double range-separated hybrid. An even number of electrons was relaxed without spin, and then tested for a lower magnetic state in r²SCAN, but in the hybrids only at saddles with a narrow gap. \"HSE06, relaxed\" is no single point, but has each structure converged again in HSE06. At each charge DFT relaxed starting structures about the site, and for a full shell that stayed there a learned potential proposed more. The lowest form at the site was taken, which needn't be the lowest in the cell. Where hops were searched, it then settled, step by step, into any lower minimum that it reaches with its electrons kept, either over less than 0.2 eV or, if that minimum is no hop away, by a way no higher than its lowest hop. Values are for the settled form unless they say otherwise. A vacancy lies at that O site of the perfect film which is left over when all O are matched to those by the least movement, so it can move while trapped electrons stay on some of the same metals. An ionised one often settles at another site, and its main level then includes that move. Annealing, which wasn't done, would let an ionised one find lower sites and the glass close up further about it, and so raise its levels. A hop moves an O or H by over 1.5 Å to another site, or changes what an H is bonded to. It keeps any trapped electrons at every minimum and saddle on its way, and in r²SCAN has a barrier back of at least 0.15 eV. Its barrier is r²SCAN's highest saddle over the start, with no zero-point energy or correction for images. Where it has several, those within 0.1 eV of that one were tested too, and some lower ones, as where its prefactor is large. Its rate adds the waiting time over any of them that lengthens the wait by a quarter or more in some method. An untested one may still be the slowest. A rate is along that one way, and counts no time in any minimum but the start. A hop's end may fall further. A single hop may be undone, so these aren't the activation energies of diffusion. Climbing-image nudged elastic bands (NEBs) ran towards the likeliest neighbouring minima. A saddle was sought at each hump, and any that converged was relaxed down both sides, until saddles, or NEBs with no hump, joined the two ends, or a few rounds had run. The lowest hops found are given, with each sort of end in turn. Rates are from harmonic transition-state theory with quantum modes and no thermal expansion, times Skodje and Truhlar's tunnelling factor for a parabolic barrier. A prefactor is one saddle's rate divided by exp(−barrier/kT), so it includes the zero-point energy, which the barrier leaves out. Every method's rate has r²SCAN's prefactor, in which any other mode within 15 cm⁻¹ of zero counts as 15. The modes are the whole cell's, at the lower cutoff. Structures and charges are r²SCAN's. In, Ga and Zn count as bonded to O within 2.65, 2.35 and 2.5 Å, and to H within 2.45, 2.2 and 2.25. A bond to O is broken or made if it passes that by 0.15 Å on both sides. Coordinates are in Å from the O, the vacant site, the H or the middle of two H.", "film's_making": "The film is modelled by 6 cubic, periodic and stoichiometric cells of 150 atoms, with no surface and no hydrogen of their own. A learned potential cooled each from a melt, at 30 K/ps from 1,900 to 700 K, at no pressure. Most compositions were cooled more slowly, but those like this one then tend to crystallise. 2 more of this film's cells were dropped for beginning to crystallise. r²SCAN relaxed the cells to zero pressure, though a cube keeps a shear stress of about 1 GPa, and aged them: it put a vacancy (neutral, and +2) or a proton at each O, or a hydride beside each metal atom, relaxed, undid that and relaxed again, and kept any form that was over 0.04 eV lower with no O–O or metal–metal bond. A wider search can still find lower ones. A sputtered or ALD film isn't made so, and its structure may differ.", "known_errors": "At 34 sites r²SCAN's search was repeated with twice the effort and another seed. Of their 50 lowest barriers, 37 stayed within 0.05 eV. The rest moved by a median of 24%, and three several-fold, mostly as the defect began in another form. At the full cutoff and with opposite finite differences, 12 hops' r²SCAN prefactors moved by 0.08 of a decade (root mean square; 20%), but the harmonic approximation itself wasn't tested. Converged again in cells eight times as large, in r²SCAN at the lower cutoff, 61 barriers moved by 0.10 eV (root mean square; 12% of their mean), and most where the defect rearranges the film widely. Nine more had saddles whose filled level lay over r²SCAN's conduction edge or within 0.3 eV of it, and at least four of those ionised. Even with their electrons kept at the defect, the nine fell by 25% on average (17% in HSE06 at those structures), and two by over 75%. At the same structures, 31 r²SCAN barriers differed in VASP by 0.05 eV (root mean square; 6%). Against the RPA at the same structures, 36 barriers of defects with H were on average 12% lower in r²SCAN, and 7 to 8% in HSE06 and DD-PBE0, while HISS's scattered by 12%. For 24 of bare vacancies, the root mean square difference was 5% in HSE06 and DD-PBE0, 10% in r²SCAN and 14% in HISS. ", "lab_check": "We found no measured barrier or rate that is known to be this defect's, so these values are unchecked. Models of films' anneals and transistors' drift that were built on like calculations have missed their tests against measurements.", "cell": {"atoms": "In12 Zn60 O78", "side_Å": 12.24, "film's_density_g/cm³": 5.92}, "site": "cell 2, site 143 (InZn3), an O that was chosen at random, apart from its cell's others", "charges": [{"charge": "+2", "start": {"vacant_O_site_in_the_perfect_film,_which_isn't_the_chosen_one": {"its_metals_(and_how_many_O_each_has)": "Zn at 1.95 Å (5 O), Zn at 1.96 Å (4 O), Zn at 2.01 Å (4 O), Zn at 2.33 Å (5 O)", "Bader_charge_e": -1.27, "electron's_potential_energy_over_the_mean_at_O_eV": 0.78}}, "search": "23 relaxations at neighbouring places, 44 NEBs and 52 saddles", "hops": [{"hop": "the vacancy moves", "saddles_on_the_way": 1, "at_the_highest": "a rearrangement on the way", "film's_change": {"furthest_move": "O by 1.61 Å", "move_over_0.5_Å": "3 O and 2 Zn", "bonds_broken": "1 In–O and 3 Zn–O", "bonds_made": "4 Zn–O"}, "saddle": {"its_unstable_mode_moves_most": "O", "moving_O's_metals": "Zn at 1.90 Å (4 O), Zn at 1.96 Å (5 O), Zn at 1.99 Å (4 O)", "atoms_within_3.5_Å_of_the_moving_O_xyz": "O 0.00 0.00 0.00; Zn -1.00 1.62 -0.01; Zn -0.83 -1.69 -0.55; Zn 1.92 -0.48 0.17; Zn -1.70 -0.59 1.79; Zn 0.98 1.12 2.17; Zn 0.86 0.09 -2.56; O 0.60 -1.72 -2.00; O 2.47 1.42 0.37; O -2.59 0.97 1.03; O -0.47 -2.70 1.15; O 0.09 2.71 1.24; O 2.02 -0.72 2.15; O -0.38 -0.04 3.07; O -2.80 -1.63 -0.76; O -1.78 2.66 -1.38", "imaginary_wavenumber_cm⁻¹": 117}, "end": {"metals_about_the_emptied_site": "InZn3"}, "end_over_the_start_eV": {"r²SCAN": 0.39, "HSE06": 0.48, "DD-PBE0": 0.49, "HISS": 0.67, "HSE06, relaxed": 0.48}, "barrier_eV": {"r²SCAN": 0.61, "HSE06": 0.67, "DD-PBE0": 0.67, "HISS": 0.8, "HSE06, relaxed": 0.67}, "barrier's_range_across_methods": {"eV": 0.19, "percent_of_their_mean": 27}, "zero-point_change_eV": -0.06, "rates": {"100 °C": {"prefactor_THz": 300.0, "log10_of_the_rate_per_second": {"r²SCAN": 6.2, "HSE06": 5.4, "DD-PBE0": 5.4, "HISS": 3.7, "HSE06, relaxed": 5.4}, "range_in_decades": 2.5}, "250 °C": {"prefactor_THz": 250.0, "log10_of_the_rate_per_second": {"r²SCAN": 8.5, "HSE06": 7.9, "DD-PBE0": 7.9, "HISS": 6.7, "HSE06, relaxed": 8.0}, "range_in_decades": 1.8}, "400 °C": {"prefactor_THz": 230.0, "log10_of_the_rate_per_second": {"r²SCAN": 9.8, "HSE06": 9.3, "DD-PBE0": 9.3, "HISS": 8.4, "HSE06, relaxed": 9.4}, "range_in_decades": 1.4}}}, {"hop": "the vacancy moves", "saddles_on_the_way": 1, "film's_change": {"furthest_move": "O by 2.38 Å", "move_over_0.5_Å": "5 O and 1 Zn", "bonds_broken": "1 In–O and 4 Zn–O", "bonds_made": "3 Zn–O"}, "saddle": {"its_unstable_mode_moves_most": "O", "moving_O's_metals": "Zn at 1.83 Å (4 O), Zn at 1.87 Å (4 O), Zn at 2.00 Å (4 O)", "atoms_within_3.5_Å_of_the_moving_O_xyz": "O 0.00 0.00 0.00; Zn 0.46 -0.61 -1.67; Zn -1.75 0.62 0.17; Zn 0.26 -0.04 1.98; Zn -0.03 -2.73 0.41; O 1.09 -1.83 1.80; O -1.63 0.46 2.23; O -1.15 2.58 0.29; O 2.55 -0.68 -1.30; Zn 0.82 2.87 -0.25; Zn 2.64 -1.34 0.57; O 0.64 -2.64 -1.55; O 1.28 1.50 2.80; O 0.00 -0.13 -3.46", "imaginary_wavenumber_cm⁻¹": 109}, "end": {"metals_about_the_emptied_site": "Zn4"}, "end_over_the_start_eV": {"r²SCAN": 0.96, "HSE06": 1.0, "DD-PBE0": 1.0, "HISS": 1.05, "HSE06, relaxed": 1.0}, "barrier_eV": {"r²SCAN": 1.18, "HSE06": 1.23, "DD-PBE0": 1.23, "HISS": 1.25, "HSE06, relaxed": 1.23}, "barrier's_range_across_methods": {"eV": 0.06, "percent_of_their_mean": 5}, "zero-point_change_eV": -0.01, "rates": {"100 °C": {"prefactor_THz": 34.0, "log10_of_the_rate_per_second": {"r²SCAN": -2.5, "HSE06": -3.1, "DD-PBE0": -3.1, "HISS": -3.3, "HSE06, relaxed": -3.0}, "range_in_decades": 0.8}, "250 °C": {"prefactor_THz": 37.0, "log10_of_the_rate_per_second": {"r²SCAN": 2.2, "HSE06": 1.7, "DD-PBE0": 1.7, "HISS": 1.6, "HSE06, relaxed": 1.8}, "range_in_decades": 0.6}, "400 °C": {"prefactor_THz": 39.0, "log10_of_the_rate_per_second": {"r²SCAN": 4.7, "HSE06": 4.4, "DD-PBE0": 4.4, "HISS": 4.3, "HSE06, relaxed": 4.4}, "range_in_decades": 0.5}}}, {"hop": "the vacancy moves", "saddles_on_the_way": 2, "at_the_highest": "a rearrangement on the way", "film's_change": {"furthest_move": "O by 2.60 Å", "move_over_0.5_Å": "2 O and 2 Zn", "bonds_broken": "1 In–O and 4 Zn–O", "bonds_made": "3 Zn–O"}, "saddle": {"its_unstable_mode_moves_most": "O", "moving_O's_metals": "Zn at 1.88 Å (4 O), Zn at 1.98 Å (4 O)", "atoms_within_3.5_Å_of_the_moving_O_xyz": "O 0.00 0.00 0.00; Zn 0.22 1.78 -0.56; Zn -0.48 -0.93 1.68; Zn 1.86 0.55 1.59; Zn -0.39 -1.69 -1.84; Zn -2.66 -0.83 -0.09; O 0.33 0.56 2.78; O 1.60 -1.74 -1.63; Zn 1.73 -2.29 0.27; O -2.44 -0.59 1.78; O -1.88 -2.34 -0.79; O 0.07 -2.80 1.38; O -0.67 2.40 -2.22; O 2.71 -1.18 1.68; O 0.03 3.30 0.91; O 1.94 2.62 -1.22", "imaginary_wavenumber_cm⁻¹": 166}, "end": {"metals_about_the_emptied_site": "InZn3"}, "end_over_the_start_eV": {"r²SCAN": 1.98, "HSE06": 2.02, "DD-PBE0": 2.02, "HISS": 2.05, "HSE06, relaxed": 2.01}, "barrier_eV": {"r²SCAN": 2.17, "HSE06": 2.22, "DD-PBE0": 2.23, "HISS": 2.33, "HSE06, relaxed": 2.22}, "barrier's_range_across_methods": {"eV": 0.16, "percent_of_their_mean": 7}, "zero-point_change_eV": -0.01, "rates": {"100 °C": {"prefactor_THz": 100.0, "log10_of_the_rate_per_second": {"r²SCAN": -15.2, "HSE06": -16.0, "DD-PBE0": -16.1, "HISS": -17.4, "HSE06, relaxed": -15.9}, "range_in_decades": 2.2}, "250 °C": {"prefactor_THz": 110.0, "log10_of_the_rate_per_second": {"r²SCAN": -6.8, "HSE06": -7.3, "DD-PBE0": -7.4, "HISS": -8.4, "HSE06, relaxed": -7.3}, "range_in_decades": 1.5}, "400 °C": {"prefactor_THz": 110.0, "log10_of_the_rate_per_second": {"r²SCAN": -2.2, "HSE06": -2.6, "DD-PBE0": -2.6, "HISS": -3.4, "HSE06, relaxed": -2.5}, "range_in_decades": 1.2}}}]}, {"charge": "0", "start": {"vacant_O_site_in_the_perfect_film": {"its_metals_(and_how_many_O_each_has)": "Zn at 1.96 Å (4 O), Zn at 1.98 Å (4 O), Zn at 2.00 Å (4 O), In at 2.23 Å (5 O)", "Bader_charge_e": -1.28, "electron's_potential_energy_over_the_mean_at_O_eV": -0.1}, "trapped_electrons": {"of_the_highest_filled_level": "Zn with 3 O has 15% (and gains 0.48 e), Zn with 3 O has 11% (and gains 0.33 e), In with 4 O has 7% (and gains 0.31 e)", "closest_of_those_metals": "Zn–Zn at 2.66 Å, against 3.31 in the perfect film"}}, "search": "12 relaxations at neighbouring places, 12 NEBs and 14 saddles", "ionising": "It can give electrons to the conduction band. In r²SCAN the lowest such way found has its top 0.43 eV over the start. That is only an upper bound, and has no rate, since the band lies well over its true edge at this k-point. That way is lower than any hop that was found at this charge, so in r²SCAN it would probably ionise first.", "hops": [{"hop": "the vacancy moves", "saddles_on_the_way": 1, "film's_change": {"furthest_move": "O by 3.75 Å", "move_over_0.5_Å": "1 O and 1 Zn", "bonds_broken": "1 In–O and 2 Zn–O", "bonds_made": "1 In–O and 2 Zn–O"}, "saddle": {"its_unstable_mode_moves_most": "O", "moving_O's_metals": "Zn at 1.87 Å (3 O), Zn at 1.89 Å (4 O), Zn at 2.08 Å (4 O)", "atoms_within_3.5_Å_of_the_moving_O_xyz": "O 0.00 0.00 0.00; Zn -0.72 0.84 -1.51; Zn 0.61 -1.71 -0.51; Zn -1.27 -0.13 1.65; O 0.47 0.06 2.45; Zn 2.15 0.55 1.20; O 0.20 2.53 -1.21; O -1.01 -2.76 -0.21; Zn -2.65 -1.66 -0.39; O 1.59 -1.65 -2.26; O 1.55 -2.64 1.05; O -0.86 0.17 -3.31", "imaginary_wavenumber_cm⁻¹": 123}, "end": {"trapped_electrons": {"of_the_highest_filled_level": "In with 4 O has 15% (and gains 0.57 e), Zn with 3 O has 10% (and gains 0.22 e), Zn with 4 O has 8% (and gains 0.18 e)", "closest_of_those_metals": "In–Zn at 2.82 Å, against 2.96 in the perfect film"}, "metals_about_the_emptied_site": "InZn3"}, "end_over_the_start_eV": {"r²SCAN": -0.31, "HSE06": -0.33, "DD-PBE0": -0.32, "HISS": -0.23, "HSE06, relaxed": -0.33}, "barrier_eV": {"r²SCAN": 1.91, "HSE06": 2.01, "DD-PBE0": 2.04, "HISS": 2.24, "HSE06, relaxed": 1.98}, "barrier's_range_across_methods": {"eV": 0.33, "percent_of_their_mean": 16}, "zero-point_change_eV": -0.04, "rates": {"100 °C": {"prefactor_THz": 870.0, "log10_of_the_rate_per_second": {"HSE06": -12.2, "DD-PBE0": -12.6, "HISS": -15.3, "HSE06, relaxed": -11.8}, "range_in_decades": 3.5}, "250 °C": {"prefactor_THz": 860.0, "log10_of_the_rate_per_second": {"HSE06": -4.4, "DD-PBE0": -4.7, "HISS": -6.6, "HSE06, relaxed": -4.1}, "range_in_decades": 2.5}, "400 °C": {"prefactor_THz": 850.0, "log10_of_the_rate_per_second": {"HSE06": -0.1, "DD-PBE0": -0.3, "HISS": -1.8, "HSE06, relaxed": 0.1}, "range_in_decades": 2.0}}, "notes": ["At the saddle, in r²SCAN, the highest filled level lies over the conduction edge or within 0.3 eV of it, so in a larger cell the band may take its electrons.", "At the end, in r²SCAN, the highest filled level lies over the conduction edge or within 0.3 eV of it, so in a larger cell the band may take its electrons."]}]}], "note_on_the_runs": "A run of rough relaxations has up to four, with the time of all and the steps of the longest.", "run_times": ["rough r²SCAN relaxations of a search, in our DFT code, 12 runs (149 atoms): 212 to 557 s each on 4 vCPUs (AMD EPYC, Intel Xeon).", "rough r²SCAN bands, with their saddles and descents, in our DFT code, 43 runs (149 atoms): 133 to 2,208 s each on 8 vCPUs (AMD EPYC, Intel Xeon).", "rough r²SCAN bands, with their saddles and descents, in our DFT code, 13 runs (149 atoms): 172 to 1,720 s each on 4 vCPUs (AMD EPYC, Intel Xeon).", "r²SCAN saddle search and single point, in our DFT code, 5 runs (149 atoms): 180 to 349 s each on 8 vCPUs (AMD EPYC, Intel Xeon).", "single points in HSE06, DD-PBE0, HISS, with the search for lower states, in our DFT code, 6 runs (149 atoms): 505 to 1,975 s each on 16 vCPUs (AMD EPYC, Intel Xeon).", "HSE06 saddle search and single point, in our DFT code, 4 runs (149 atoms): 329 to 462 s each on 16 vCPUs (AMD EPYC).", "r²SCAN relaxation and single point, in our DFT code, 4 runs (149 atoms): 138 to 646 s each on 8 vCPUs (AMD EPYC, Intel Xeon).", "single points in HSE06, DD-PBE0, HISS, with the search for lower states, in our DFT code, 2 runs (149 atoms): 37 to 39 s each on one H100.", "HSE06 relaxation and single point, in our DFT code (149 atoms): 28 s on one H100.", "the whole cell's rough r²SCAN force constants, by finite differences, in our DFT code, 6 runs (149 atoms): 143 to 173 s each on one H100.", "HSE06 relaxation and single point, in our DFT code, 3 runs (149 atoms): 307 to 437 s each on 16 vCPUs (AMD EPYC, Intel Xeon)."]}